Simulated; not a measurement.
{"property": "local vibrational modes of a defect", "host": "4H-SiC", "formula": "SiC", "defect": "Ga on a site of Si paired with an interstitial H", "symbol": "Ga_Si–H_i", "charge": "0", "space_group_of_the_host": "P6_3mc", "series": ["Local modes of an interstitial H paired with another defect, in 4H-SiC", "Local modes of Ga_Si–H_i in 4H-SiC, by charge", "Local modes of Ga_Si–H_i(0) across hosts"], "method": "Every value is calculated by DFT, and not measured, in the plane-wave PAW program VASP 6.6.1, and is in the meta-GGA r²SCAN unless it's under another method's name. The cell has 96 sites, on the lattice of r²SCAN in our DFT code, with one mean-value k-point, a cutoff of 500 eV and the PAW files C_GW_new, Ga_d_GW, H_GW and Si. Each run began with a rough one in PBEsol. The form and spin that it starts from were the lowest at this charge in HSE06, in a search of many sites, shapes and spins in our DFT code, on an earlier build, in which this charge is stable for some Fermi levels. That leaves out states whose carrier spreads into the host's bands. Such a search misses a lower form in about 4% of cases. r²SCAN relaxed that start, and moved the light atom (H#1) by ±0.02 Å along three axes. The other force constants began as the perfect supercell's in r²SCAN, with guessed springs for new bonds. Those that a local mode needs were then calculated, by further moves along it, until at least 95% of it lay along calculated moves. That analysis is by our own code. To compare methods, the screened hybrid HSE06 and the GGAs PBEsol and RPBE were each set to relax the defect in that cell, and to move it there along the highest of those modes, up to three (only the highest of a degenerate set), allowing for a small change in their shape. All keep that one lattice. Each method's own would change its values. A stretch's anharmonic levels solve Schrödinger's equation on r²SCAN's curve along that mode alone. That leaves out its coupling to bends, rotation and the neighbours' own motion, which matters most for H between two atoms or in a strong hydrogen bond. There is no dispersion term, spin–orbit coupling, temperature or zero-point expansion of the lattice.", "lab_check": "For modes of H, r²SCAN passed a check against 43 measured lines, mostly stretches, in Si, Ge, III–V and II–VI compounds and oxides. Taking the anharmonic fundamental where one is given, it was 3.3% off on average and 12% at worst, and its changes between defects in one host were 15% off, with the right sign in all 61 that were over 3%. Ten of those stretches have only a harmonic value, which was 5% too high on average. With the same anharmonic shifts, HSE06 was about 4% off (mostly too high), PBEsol 6% (mostly too low) and RPBE 3%. Over both H and heavier atoms, 45 isotope shifts were 4.6% off. Most of the measured lines were read in abstracts, reviews and tables, and no mode in a gap of the host's bands was among them.", "known_error": "In 95 defects in oxides, nitrides and other crystals with wide gaps, a cell of about twice this size changed local modes by 0.5% on average and 2.6% at most, but for one that relaxed otherwise. A 2×2×2 k-mesh changed those of about 120 defects by 0.2% on average and 3% at most. Harder PAW files at 950 eV changed 115 defects' modes by 0.5% on average and 7% at most. Moving every atom changed three defects' by at most 0.2%. A mode near a band's edge can count as local in one cell and not in another, and one can be missed if it's weakly localised, above all in a gap, or if it lies mostly on a displaced neighbour. Under 1,000 cm⁻¹ HSE06's values, which come from its forces, are now and then rough. ", "definitions": "A local mode here lies outside the perfect crystal's phonon bands (over 1% above their top, or in a gap and 2.5% clear of them), and has at least 30% of its kinetic energy on the light atoms and their neighbours. The defect's other atoms may have modes of their own, which are given apart, and only where they were calculated and lie over 2% above the bands. The point group is that of the atoms within about 3 Å of the defect, to 0.05 Å. Modes that it makes degenerate are given as one, at their mean, since the cell's shape and its k-points can split them, and can lower the point group too. Wavenumbers are harmonic unless they're called anharmonic, and are for each element's commonest isotope. Whether a mode shows in infrared absorption or Raman scattering isn't calculated. A light atom's force constants and own wavenumbers are with every other atom held, along its three principal axes, and aren't lines of a spectrum. Its quartiles are those of the wavenumbers among which its kinetic energy along that axis is shared once all atoms move. Inside the host's bands these are rough, since they rest mostly on the perfect crystal's force constants, and are no sharp lines. A small v is a vacancy.", "structure_in_r²SCAN": {"shape": "One H lies between the sites, with 1 C at 1.10 Å. One Ga lies 0.36 Å from a 4-fold site of Si, with 1 H at 1.70 Å and 4 C at 1.92 to 2.46 Å. Those two atoms are 1.70 Å apart.", "point_group": "C1", "atoms_Å": {"H#1": "0.000 0.000 0.000", "C#2": "1.096 0.067 0.012", "Ga#3": "-0.839 -1.164 0.905", "Si#4": "1.002 1.786 0.745"}, "largest_force_left_eV/Å": 0.005}, "electrons_in_r²SCAN": {"net_spin_μB": 0, "least_gap_within_one_spin_at_the_k_point_eV": 3.07, "energies_of_other_net_spins_above_it_unrelaxed_eV": {"2 μB": 3.04}}, "top_of_the_host's_phonon_bands_in_r²SCAN": "956 cm⁻¹, from the force constants of a perfect cell of 160 sites. Those lack the long-range field of the longest longitudinal optical waves, which may lie higher, or in a gap. Without that field a gap among the optical bands can also close, and a mode in it then isn't listed.", "local_modes": [{"r²SCAN_wavenumber_cm⁻¹": 2958, "degeneracy": 1, "lies": "209% above the host's phonon bands", "motion": "It mainly stretches C#2–H#1.", "shares_of_its_kinetic_energy": {"H#1": 0.93, "C#2": 0.07}, "moves_for_a_longest_of_1": {"H#1": "-0.98 -0.16 0.07", "C#2": "0.08 0.00 0.00"}, "changes_of_bonds_with_those_moves": {"H#1–C#2": 1.07, "H#1–Ga#3": -0.63}, "direction_of_H#1's_move": "86° from the c axis", "isotopes_in_r²SCAN": [{"change": "D in place of H at H#1", "wavenumber_cm⁻¹": 2163, "shift_cm⁻¹": -795.0, "ratio_of_H's_to_D's": 1.367}, {"change": "¹³C in place of ¹²C at C#2", "wavenumber_cm⁻¹": 2951, "shift_cm⁻¹": -7.4}], "anharmonic_in_r²SCAN": {"fundamental_cm⁻¹": "not given, as the stretch pulls on the neighbours too hard for one coordinate to describe it, which makes its harmonic value rough too", "change_in_C#2–H#1_in_Å_and_energy_in_eV": ["-0.280 2.171", "-0.140 0.395", "0.000 0.000", "0.140 0.226", "0.280 0.697", "0.419 1.225"]}, "by_method_cm⁻¹": {"r²SCAN": 2958, "HSE06": 2958, "PBEsol": 2721, "RPBE": 2834}, "methods'_range_as_%_of_their_mean": 8.3}, {"r²SCAN_wavenumber_cm⁻¹": 1319, "degeneracy": 1, "lies": "38% above the host's phonon bands", "motion": "H#1 moves across its bond to C#2: a bend, or wag.", "shares_of_its_kinetic_energy": {"H#1": 0.89, "C#2": 0.09}, "moves_for_a_longest_of_1": {"H#1": "-0.09 0.75 -0.65", "C#2": "0.09 -0.02 0.01"}, "changes_of_bonds_with_those_moves": {"H#1–C#2": 0.14, "H#1–Ga#3": 0.83}, "direction_of_H#1's_move": "49° from the c axis", "isotopes_in_r²SCAN": [{"change": "D in place of H at H#1", "wavenumber_cm⁻¹": 997, "shift_cm⁻¹": -322.0, "ratio_of_H's_to_D's": 1.323}, {"change": "¹³C in place of ¹²C at C#2", "wavenumber_cm⁻¹": 1315, "shift_cm⁻¹": -4.3}], "by_method_cm⁻¹": {"r²SCAN": 1319, "HSE06": 1332, "PBEsol": 1333, "RPBE": 1322}, "methods'_range_as_%_of_their_mean": 1.0}, {"r²SCAN_wavenumber_cm⁻¹": 667, "degeneracy": 1, "lies": "in the gap between the host's phonon bands, from 627 to 740 cm⁻¹", "motion": "H#1 moves across its bond to C#2: a bend, or wag.", "shares_of_its_kinetic_energy": {"H#1": 0.52, "Si#4": 0.08}, "moves_for_a_longest_of_1": {"H#1": "-0.06 0.66 0.75", "Si#4": "-0.06 -0.04 0.00"}, "direction_of_H#1's_move": "42° from the c axis", "isotopes_in_r²SCAN": [{"change": "D in place of H at H#1", "no_value": "It then mixes with other modes, or no longer counts as local."}], "by_method_cm⁻¹": {"r²SCAN": 667, "HSE06": 669, "PBEsol": 659, "RPBE": 652}, "methods'_range_as_%_of_their_mean": 2.6}], "light_atoms_in_r²SCAN": [{"atom": "H#1", "neighbours_Å": {"C#2": 1.098, "Ga#3": 1.696}, "angle_between_them_°": 122, "principal_axes": [{"axis": "-0.98 -0.17 0.08", "force_constant_eV/Å²": 30.4, "own_wavenumber_cm⁻¹": 2865, "quartiles_cm⁻¹": [2960, 2960, 2960]}, {"axis": "-0.18 0.74 -0.65", "force_constant_eV/Å²": 5.88, "own_wavenumber_cm⁻¹": 1259, "quartiles_cm⁻¹": [1320, 1320, 1320]}, {"axis": "-0.06 0.65 0.75", "force_constant_eV/Å²": 1.36, "own_wavenumber_cm⁻¹": 605, "quartiles_cm⁻¹": [540, 670, 670]}], "harmonic_zero_point_energy_saved_by_D_meV": 83}], "bonds_by_method_Å": {"H#1–C#2": {"r²SCAN": 1.098, "HSE06": 1.1, "PBEsol": 1.122, "RPBE": 1.109}}, "host_crystal": {"primitive_cell_Å": ["3.0779 0.0000 0.0000", "-1.5390 2.6655 0.0000", "0.0000 0.0000 10.0772"], "supercell_matrices": {"96 sites": [[4, 2, 0], [-2, 2, 0], [1, 2, 1]]}}, "run_times": ["r²SCAN relaxation, force constants and local modes, in VASP, in the small cell (97 atoms): 2,653 s on 16 vCPUs (Intel Xeon).", "HSE06 relaxation and displacements, in VASP, in the small cell (97 atoms): 1,479 s on 32 vCPUs (AMD EPYC).", "PBEsol relaxation and displacements, in VASP, in the small cell (97 atoms): 404 s on 16 vCPUs (AMD EPYC).", "RPBE relaxation and displacements, in VASP, in the small cell (97 atoms): 246 s on 16 vCPUs (AMD EPYC).", "r²SCAN single point at another spin, in VASP, in the small cell (97 atoms): 214 s on 16 vCPUs (Intel Xeon)."]}